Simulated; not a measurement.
{"property": "segregation of a dopant, solute or vacancy to a planar fault", "host": "AlAs", "host_structure": "zinc-blende", "fault": "antiphase boundary on (1 1 0)", "guest": "Te on a site of As, at a charge of +1", "series": ["Guests on sites of As at the antiphase boundary on (1 1 0) in zinc-blende AlAs"], "definition": "A segregation energy is that of the cell with the guest at a site, less that with it at the reference, 9.1 Å from the fault's middle. A negative one means that the fault binds the guest. The two elements change places across the boundary, so that as built like atoms bond, as many of each. As the clean fault relaxed, its two sides moved 0.4 Å sideways from the ideal structure's. The cell has a uniform background of opposite charge, and no free carriers. The record is for this charge alone, which needn't be the stable one.", "method": "r²SCAN, with plane waves and PAW, in a fixed periodic cell of 216 sites, in which the faults lie 18 Å apart and the guest 11.4 Å from its images. The learned potential PET-MAD, which knows no charge, relaxed 20 starts, with the guest or its neighbours pushed off each site. r²SCAN relaxed every atom, from each ideal site, shaken and without symmetry. The plane waves faded out smoothly about a cutoff of 390 eV, with Gaussian smearing of 0.01 eV, and energies are taken to zero width. The k-mesh was 2×2×1, shifted off Γ. The DFT code's search for lower electronic states ran on each final structure, and included magnetic ones. HSE06 and PBEsol repeated the main sites as single points on r²SCAN's structures, at 300 and 300 eV. The structures were scaled by 0.999 for PBEsol, which brings the pure host to that functional's own volume. There is no spin–orbit coupling, and no vibration or temperature. Neighbours are listed out to 3.00 Å, or to 1.22 times the nearest one's distance if that is more.", "known_errors": "No segregation energy has been checked against a measurement. Wider or longer cells moved ten guests' energies by 0.003 eV (3%) on average, and at most by 0.019. A search with about three times the starts, and harder shakes, changed one of 32 cases drawn at random by over 0.01 eV: an interstitial H, by 0.08. None of those guests had a lone pair.", "doubts": ["Some of these results are doubtful; see the notes after them."], "segregation_energy_on_the_site_nearest_the_fault's_middle_eV": {"r2SCAN": 0.134, "HSE06": 0.162, "PBEsol": 0.132}, "agreement": "The methods agree on the sign. They span 0.03, or 21% of their mean size.", "lowest_site_near_the_fault": {"height_ang": -5.05, "segregation_energy_eV": {"r2SCAN": -0.001, "HSE06": 0.0, "PBEsol": 0.0}}, "sites": [{"height_ang": -1.08, "segregation_energy_eV": {"r2SCAN": 0.134, "HSE06": 0.162, "PBEsol": 0.132}, "r2SCAN": {"without_the_guest": {"neighbours_ang": "1 As at 2.462, 2 Al at 2.484, 1 Al at 2.492"}, "neighbours_ang": "1 As at 2.638, 2 Al at 2.715, 1 Al at 2.736", "move_off_the_site_ang": 0.03, "gap_on_a_mesh_that_misses_the_band_edges_eV": 1.01}}, {"height_ang": -3.09, "segregation_energy_eV": {"r2SCAN": 0.013, "HSE06": 0.013, "PBEsol": 0.011}, "r2SCAN": {"without_the_guest": {"neighbours_ang": "1 Al at 2.444, 2 Al at 2.451, 1 Al at 2.462"}, "neighbours_ang": "3 Al at 2.677, 1 Al at 2.692", "move_off_the_site_ang": 0.01, "gap_on_a_mesh_that_misses_the_band_edges_eV": 1.28}}, {"height_ang": -5.05, "segregation_energy_eV": {"r2SCAN": -0.001, "HSE06": 0.0, "PBEsol": 0.0}, "r2SCAN": {"without_the_guest": {"neighbours_ang": "2 Al at 2.458, 2 Al at 2.470"}, "neighbours_ang": "2 Al at 2.684, 2 Al at 2.705", "move_off_the_site_ang": 0.01, "gap_on_a_mesh_that_misses_the_band_edges_eV": 1.3}}, {"height_ang": -7.09, "segregation_energy_eV": {"r2SCAN": 0.027}, "r2SCAN": {"without_the_guest": {"neighbours_ang": "2 Al at 2.454, 2 Al at 2.458"}, "neighbours_ang": "4 Al at 2.684", "move_off_the_site_ang": 0.0, "gap_on_a_mesh_that_misses_the_band_edges_eV": 1.42}}, {"height_ang": 9.09, "role": "the reference", "stands_at_eV": 0.0, "r2SCAN": {"without_the_guest": {"neighbours_ang": "2 Al at 2.460, 2 Al at 2.465"}, "neighbours_ang": "2 Al at 2.686, 2 Al at 2.699", "move_off_the_site_ang": 0.0, "gap_on_a_mesh_that_misses_the_band_edges_eV": 1.45}}], "clean_fault_r2SCAN": {"energy_mJ_per_m2": 978, "expansion_along_the_normal_ang": 0.1, "volume_for_each_site_ang3": 23.02}, "perfect_crystal_r2SCAN": {"space_group": "F-43m (216)", "unstrained_cell_to_which_the_indices_refer": {"a_ang": 5.679, "b_ang": 5.679, "c_ang": 5.679, "alpha": 90.0, "beta": 90.0, "gamma": 90.0}, "bulk_modulus_at_fixed_shape_and_sites_GPa": 76, "unstrained_gap_eV": 1.81}, "structures_r2SCAN": {"about": "The atoms are those nearest the guest, in Å from it, with z along the fault's normal.", "cell_ang": [[0.0, 11.358, 0.0], [-12.047, 0.0, 0.0], [0.0, 0.0, 36.341]], "at_a_height_of_-1.08_ang": ["Te 0.000 0.000 0.000", "As 0.001 1.257 2.319", "Al -2.191 -1.603 0.065", "Al 2.191 -1.602 0.065", "Al 0.000 1.646 -2.186", "Al -2.047 2.657 2.077", "Al 2.049 2.657 2.077", "As -2.013 -2.769 -2.069", "As 2.014 -2.769 -2.069", "As 0.001 0.069 -4.042", "As 4.043 0.014 -0.030", "As -4.043 0.013 -0.030", "As -2.034 2.959 -2.054", "As 2.035 2.959 -2.054", "Al 0.001 -0.400 4.190", "Al -2.026 -3.099 2.098", "Al 2.027 -3.099 2.098"], "at_the_reference": ["Te 0.000 0.000 0.000", "Al -2.186 1.560 0.000", "Al 2.187 1.560 0.000", "Al 0.000 -1.544 -2.214", "Al 0.001 -1.544 2.214", "As 4.040 -0.014 0.000", "As -4.040 -0.014 0.000", "As -2.035 -2.861 -2.017", "As -2.035 -2.861 2.016", "As 2.036 -2.861 -2.017", "As 2.036 -2.862 2.016", "As -2.017 2.870 -2.035", "As -2.017 2.870 2.035", "As 2.018 2.870 -2.035", "As 2.018 2.870 2.035", "As 0.000 0.016 -4.086", "As 0.000 0.016 4.086"]}, "notes_on_the_results": {"doubts": ["The two farthest sites differ by 0.027 eV, or 20% of the largest energy near the fault, so the reference is that uncertain."]}, "run_times": ["r²SCAN relaxation of the perfect crystal, in the DFT code (2 atoms): 7 s on 8 vCPUs (AMD EPYC).", "a search of a boundary's structures on the learned potential PET-MAD (36 atoms): 32 s on 16 vCPUs (AMD EPYC).", "r²SCAN relaxation of a fault, with single points of it and of the perfect crystal, in the DFT code (36 atoms): 266 s on 16 vCPUs (AMD EPYC).", "a search of a guest's sites and forms on the learned potential PET-MAD (216 atoms): 91 s on 16 vCPUs (AMD EPYC).", "r²SCAN runs of the wide cell without a guest, in the DFT code, 2 runs (216 atoms): 25 to 139 s each on 16 vCPUs (AMD EPYC).", "r²SCAN relaxation and single point of a guest at one site, in the DFT code, 5 runs (216 atoms): 423 to 552 s each on 16 vCPUs (AMD EPYC).", "HSE06 single points on r²SCAN's structures, in the DFT code (216 atoms): 97 s on one H100.", "PBEsol search for the perfect crystal's volume, in the DFT code (2 atoms): 4 s on 8 vCPUs (AMD EPYC).", "PBEsol single points on r²SCAN's structures, in the DFT code, 4 runs (216 atoms): 150 to 275 s each on 16 vCPUs (AMD EPYC)."]}